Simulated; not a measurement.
{"formula": "RbBeVO4", "space_group": "Pna2_1", "property": "Bader charges", "method": {"name": "r²SCAN, with Bader's analysis of the density", "program": "our DFT code", "known_error": "In our tests on over 100 crystals, our DFT code's and VASP's mean charges of an element differed by 0.01 e in the median, and by about 0.3 e at most, in perchlorates, where our DFT code's match a calculation with all the electrons."}, "notes": ["Sites are numbered by element in the order of the structure's list, and are given only where an element's atoms differ by 0.05 e or more.", "A Bader charge is not an oxidation state: in a salt it's usually smaller, and in an alloy it also counts how the atoms share the space.", "Our own script averages the atoms' charges, and gives any maximum of the density on a bond between two like atoms of a non-metal or metalloid to those atoms.", "The remaining notes are on the crystal's structure and ground state.", "In a chromate or an alkali metal's vanadate, the gap in r²SCAN can be too wide, as four were by 15 to 23% in our tests."], "caution": "The crystal's structure or ground state is in some doubt; see the notes after the results.", "structure": {"cell": {"a": 8.555, "b": 9.153, "c": 5.3}, "sites": [["Rb", "4a", 0.0053, 0.2122, 0], ["Be", "4a", 0.1934, 0.4138, 0.4826], ["V", "4a", 0.1939, 0.5784, 0.9817], ["O", "4a", 0.0029, 0.4215, 0.4845], ["O", "4a", 0.2417, 0.2488, 0.403], ["O", "4a", 0.2375, 0.0278, 0.7725], ["O", "4a", 0.24, 0.9556, 0.2604]], "relaxed_in": "r²SCAN", "starting_structure": "a guess, made by putting other elements into another crystal's structure, and relaxing or resizing it with learned potentials"}, "values": {"mean_charges_e": {"Rb": 0.89, "Be": 1.77, "V": 2.28, "O": -1.23}, "charges_of_unlike_sites_e": {"O1": -1.2, "O2": -1.24, "O3": -1.24, "O4": -1.25}, "mean_basin_volumes_Å3": {"Rb": 26.4, "Be": 1.4, "V": 7.5, "O": 16.8}}, "ground_state": {"method": "r²SCAN", "program": "our DFT code", "energy_above_hull_meV_per_atom": 8, "magnetic_order": "none"}, "notes_on_the_results": {"notes": ["The remaining notes are on the crystal's structure and ground state.", "The crystal lies 8 meV per atom above another structure of this formula, one from our own calculations in space group F-43m."]}, "run_times": {"this_property": ["Our DFT code, r²SCAN single point with Bader charges (28 atoms, 90 k-points): 21 s on 16 vCPUs (Intel Xeon)."]}}